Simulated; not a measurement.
{"material": "I-42d CuAlS₂(103) on Pnma Sr₂Ge(100)", "family": "junctions of semiconductors and insulators", "design": {"substrate": "Sr2Ge", "film": "CuAlS2", "fit": 1}, "method": "One abrupt interface between two stoichiometric slabs in vacuum, at 0 K, with the film strained to the substrate. Indices are on the axes of each space group's standard setting. Each crystal was relaxed beforehand in r²SCAN+rVV10 in VASP. The learned potential PET-MAD ranked its faces and endings, and with D3 chose the arrangement, and but for magnetic metals and some other magnets set the film's thinning and inner displacements and each slab's far face, which DFT holds as they are. r²SCAN+rVV10 in our DFT code (PAW, 480 eV, dipole correction) relaxed up to 6 Å on each side of the interface, and the same atoms of each slab alone, for up to three pairs of endings. The values are those of the pair with the highest work of separation less the cost of its two cuts, which is the potential's less what the bare slabs gain in DFT. Band edges are those of the unstrained bulk crystals in HSE06, plus any spin–orbit shift from r²SCAN in VASP, lined up by the atoms' potentials in each slab's middle, and followed to the interface along any field there.", "check_against_measurements": {"summary": "The valence offsets were compared with published measurements on 103 pairs, whatever face was measured, and the conduction offsets on 40, many of them derived from measured gaps. They were 0.91 and 0.93 eV off (root mean square). Half of the valence offsets were within 0.38 eV, but 19 missed by over 1 eV, and the worst by 3.9 eV. Sorted afterwards, those with a face that is said to be made neutral by a partly filled plane, or with a warning of a field, did no better than predicting no change, and those with a gap of over 6 eV were about 1.2 eV off. The work and the dipole are unchecked. About a fifth of the library was added after this comparison: most of its magnets, ordered alloys and semimetals, every crystal of over 24 atoms, and those with Pr, Nd or a noble gas.", "properties": {"valence offset": {"bar": "missed, with a mean error in a change of 0.92 eV, against a bar of 0.35 and 1.76 for predicting no change", "least_change_taken_as_resolved": "0.95 eV"}, "conduction offset": {"bar": "missed, with a mean error in a change of 0.70 eV, against a bar of 0.35 and 1.42 for predicting no change", "least_change_taken_as_resolved": "0.95 eV"}}}, "known_limit": "Our DFT code often warns that a k-mesh, which is shifted off Γ, lacks the crystal's symmetry. For 107 bulk crystals with that warning, the HSE06 gaps were within 0.1 eV of VASP's. Its effect on the slabs is untested.", "warnings": ["Nothing tests how far the two crystals would react in time, or whether this interface could be grown. Other faces, endings or oxygen contents can give very different values."], "caution": "Some of these results are doubtful; see the notes after them.", "substrate": {"formula": "Sr2Ge", "space_group": "Pnma", "lattice_lengths_A": [8.11, 5.14, 9.569], "face": "(100)", "cells_in_the_ending": 1, "outer_planes_before_relaxing": "Sr, Sr at 1.1 Å, Ge₂ at 1.9 Å, Sr at 2.7 Å", "on_the_relaxed_bare_face": "each element's outermost atom lies at a depth of 0.0 Å for Sr and 1.2 Å for Ge", "hse06_gap_eV": 0.78, "r2scan_rvv10_gap_without_spin_orbit_coupling_eV": 0.64, "spin_orbit_coupling_included": true, "bare_ionisation_energy_eV": 2.41, "bare_electron_affinity_eV": 1.63}, "film": {"formula": "CuAlS2", "space_group": "I-42d", "lattice_lengths_A": [5.277, 5.277, 10.446], "face": "(103)", "cells_in_the_ending": 1, "outer_planes_before_relaxing": "Cu, S at 0.4 Å, Cu at 0.7 Å, S at 1.1 Å", "on_the_relaxed_bare_face": "each element's outermost atom lies at a depth of 0.0 Å for S, 0.6 Å for Cu and 1.8 Å for Al", "note": "The lattice lengths are the unstrained crystal's, and the bare levels the strained film's.", "hse06_gap_eV": 3.14, "r2scan_rvv10_gap_without_spin_orbit_coupling_eV": 2.24, "spin_orbit_coupling_included": true, "bare_ionisation_energy_eV": 6.57, "bare_electron_affinity_eV": 3.43}, "fit": "2 cells of CuAlS₂(103) on 2 of Sr₂Ge(100), with [010] along [010], in 98.4 Å² and 184 atoms; the film is strained by +0.9% and −2.6% in the plane and +1.1% along its normal", "values": {"valence_offset_eV": -1.15, "conduction_offset_eV": 1.2, "work_of_separation_J_per_m2": 1.47, "shortest_distance_across_A": 2.27, "interface_dipole_eV": 3.0, "alignment": "straddling (type I), with the lower conduction edge in Sr₂Ge and the higher valence edge in Sr₂Ge"}, "standard_errors": {"work_of_separation_J_per_m2": 0.01, "valence_offset_eV": 0.25, "conduction_offset_eV": 0.25, "interface_dipole_eV": 0.47, "shortest_distance_across_A": 0.16}, "definitions": {"valence_offset_eV": "The film's valence edge less the substrate's.", "conduction_offset_eV": "The film's conduction edge less the substrate's.", "work_of_separation_J_per_m2": "The energy to part the interface into two relaxed slabs, with the film still strained.", "shortest_distance_across_A": "The shortest distance between an atom of the substrate and one of the film.", "interface_dipole_eV": "How far joining raises the film's levels against the substrate's, from where a common vacuum level puts them.", "standard_errors": "Rough allowances for tied endings, a field in a slab, charge in r²SCAN's bands or a semimetal's gap on the k-mesh. They aren't statistical, and leave out the method's own error."}, "search": ["the learned potential PET-MAD, with D3's dispersion, relaxed 32 placings of 2 pairs of endings, and has a work of separation of 1.54 J/m² for this one", "Sr₂Ge ends, before relaxing and in one cell of its face, in Sr, Sr at 1.1 Å, Ge₂ at 1.9 Å, Sr at 2.7 Å", "CuAlS₂ ends, before relaxing and in one cell of its face, in Cu, S at 0.4 Å, Cu at 0.7 Å, S at 1.1 Å"], "other_endings": ["in the same DFT with CuAlS₂ ending in S, Al at 0.4 Å, S at 0.7 Å, Al at 1.1 Å, which ranks 0.02 J/m² behind: valence offset −0.65 eV, conduction offset +1.70 eV, dipole +3.95 eV and work of separation 1.45 J/m², with a bare ionisation energy of 7.01 eV for CuAlS₂ and Al–Ge nearest across (its joined cell's furthest atom, of Sr, moved 0.94 Å)", "another pair of endings ties with the first, in this ranking or in the potential's alone, so its values could have come first"], "bonding": "shortest distance across 2.27 Å (Cu–Ge, the film's atom first); contacts within 1.17 times their covalent radii and 0.7 Å of both atoms' shortest: Cu–Ge 2.0 per nm² at 2.27–2.36 Å, S–Sr 14.2 per nm² at 2.84–3.50 Å, Cu–Sr 5.1 per nm² at 2.97–3.29 Å, Al–Sr 3.0 per nm² at 3.37–3.63 Å", "structure": {"cell_A": [[5.14, 0.0, 0.0], [0.0, 19.139, 0.0], [0.0, 0.0, 60.48]], "symbols": "Sr Sr Ge Ge Sr Sr Sr Sr Ge Ge Sr Sr Sr Sr Ge Ge Sr Sr Sr Sr Ge Ge Sr Sr Sr Sr Ge Ge Sr Sr Sr Sr Ge Ge Sr Sr Sr Sr Ge Ge Sr Sr Sr Sr Ge Ge Sr Sr Sr Sr Ge Ge Sr Sr Sr Sr Ge Ge Sr Sr Sr Sr Ge Ge Sr Sr Sr Sr Ge Ge Sr Sr S Al S Al S Cu S Cu S Al S Al S Cu S Cu S Al S Al S Cu S Cu S Al S Al S Cu S Cu S Al S Al S Cu S Cu S Al S Al S Cu S Cu S Al S Al S Cu S Cu S Al S Al S Cu S Cu S Al S Al S Cu S Cu S Al S Al S Cu S Cu S Al S Al S Cu S Cu S Al S Al S Cu S Cu S Al S Al S Cu S Cu S Al S Al S Cu S Cu", "substrate_atoms": 72, "positions_from_the_learned_potential_A": [[1.29, 7.73, 7.77], [1.28, 3.78, 8.25], [3.86, 5.86, 9.0], [1.29, 0.98, 9.47], [3.86, 9.0, 10.12], [3.86, 3.12, 11.1], [1.29, 6.47, 11.46], [1.28, 0.75, 12.63], [3.86, 8.6, 13.33], [1.29, 3.81, 13.39], [3.86, 5.54, 14.15], [3.86, 1.68, 15.23], [1.29, 7.89, 15.54], [1.29, 4.03, 16.62], [3.86, 5.76, 17.38], [1.29, 0.97, 17.44], [3.86, 8.82, 18.21], [3.86, 3.11, 19.29], [1.29, 6.46, 19.59], [1.29, 0.75, 20.67], [3.86, 8.6, 21.44], [1.29, 3.81, 21.5], [3.86, 5.54, 22.26], [3.86, 1.68, 23.34], [1.29, 7.89, 23.65], [1.29, 4.03, 24.73], [3.86, 5.76, 25.49], [1.29, 0.97, 25.55], [3.89, 8.81, 26.22], [3.75, 3.01, 27.53], [1.22, 6.23, 27.71], [0.97, 0.33, 29.91], [4.06, 8.12, 29.2], [1.14, 3.5, 29.35], [1.91, 6.62, 31.41], [3.39, 2.73, 31.52], [1.29, 17.3, 7.77], [1.28, 13.35, 8.25], [3.86, 15.43, 9.0], [1.29, 10.55, 9.47], [3.86, 18.57, 10.12], [3.86, 12.68, 11.1], [1.29, 16.04, 11.46], [1.28, 10.32, 12.63], [3.86, 18.16, 13.33], [1.29, 13.38, 13.39], [3.86, 15.11, 14.15], [3.86, 11.25, 15.23], [1.29, 17.46, 15.54], [1.29, 13.6, 16.62], [3.86, 15.33, 17.38], [1.29, 10.54, 17.44], [3.86, 18.39, 18.21], [3.86, 12.68, 19.29], [1.29, 16.03, 19.59], [1.29, 10.32, 20.67], [3.86, 18.16, 21.44], [1.29, 13.38, 21.5], [3.86, 15.11, 22.26], [3.86, 11.25, 23.34], [1.29, 17.46, 23.65], [1.29, 13.6, 24.73], [3.86, 15.33, 25.49], [1.29, 10.54, 25.55], [3.84, 18.42, 26.41], [3.86, 12.77, 27.56], [1.33, 15.96, 27.82], [1.49, 10.0, 28.96], [3.61, 17.77, 29.39], [1.25, 13.14, 29.33], [4.56, 15.48, 31.28], [0.13, 11.7, 31.99], [2.49, 11.17, 52.71], [3.36, 12.74, 51.64], [2.59, 14.85, 51.93], [0.87, 6.89, 50.71], [0.0, 8.89, 50.91], [1.53, 10.89, 50.74], [5.1, 12.62, 50.2], [1.46, 14.45, 49.97], [0.09, 16.25, 49.43], [3.83, 8.63, 49.13], [2.53, 10.42, 48.73], [3.86, 12.21, 48.37], [2.55, 14.01, 47.98], [3.8, 15.91, 47.68], [5.07, 8.18, 47.26], [1.26, 9.99, 46.89], [5.11, 11.85, 46.55], [1.25, 13.67, 46.16], [5.13, 15.51, 45.79], [3.82, 7.77, 45.42], [2.54, 9.59, 45.03], [3.82, 11.46, 44.69], [2.5, 13.29, 44.32], [3.83, 15.12, 43.95], [5.11, 7.41, 43.61], [1.25, 9.23, 43.22], [5.13, 11.06, 42.86], [1.25, 12.9, 42.49], [5.11, 14.72, 42.09], [3.82, 7.01, 41.76], [2.5, 8.84, 41.38], [3.83, 10.67, 41.01], [2.54, 12.53, 40.67], [3.82, 14.35, 40.28], [2.56, 16.19, 39.92], [1.25, 8.46, 39.55], [5.11, 10.27, 39.15], [1.25, 12.14, 38.82], [5.07, 13.97, 38.44], [1.26, 15.8, 38.08], [2.56, 8.09, 37.75], [3.84, 9.91, 37.33], [2.53, 11.74, 37.0], [3.76, 13.59, 36.67], [2.54, 15.44, 36.23], [1.18, 7.71, 35.96], [5.12, 9.57, 35.52], [1.36, 11.39, 35.07], [5.05, 13.23, 34.84], [1.23, 15.1, 34.41], [2.53, 7.31, 34.18], [4.0, 8.98, 33.6], [2.56, 10.76, 33.19], [3.1, 12.88, 33.72], [2.06, 14.4, 32.45], [3.18, 18.39, 31.63], [5.06, 1.6, 52.71], [0.79, 3.18, 51.64], [0.02, 5.28, 51.93], [3.44, 16.46, 50.71], [2.58, 18.45, 50.91], [4.1, 1.32, 50.74], [2.53, 3.05, 50.2], [4.04, 4.88, 49.97], [2.66, 6.68, 49.43], [1.26, 18.2, 49.13], [5.1, 0.85, 48.73], [1.29, 2.64, 48.37], [5.12, 4.44, 47.98], [1.23, 6.34, 47.68], [2.5, 17.74, 47.26], [3.83, 0.42, 46.89], [2.54, 2.28, 46.55], [3.82, 4.1, 46.16], [2.56, 5.94, 45.79], [1.25, 17.34, 45.42], [5.11, 0.02, 45.03], [1.25, 1.89, 44.69], [5.07, 3.72, 44.32], [1.26, 5.55, 43.95], [2.54, 16.97, 43.61], [3.82, 18.79, 43.22], [2.56, 1.49, 42.86], [3.82, 3.33, 42.49], [2.54, 5.15, 42.09], [1.25, 16.58, 41.76], [5.07, 18.41, 41.38], [1.26, 1.1, 41.01], [5.11, 2.96, 40.67], [1.25, 4.78, 40.28], [5.13, 6.62, 39.92], [3.82, 18.02, 39.55], [2.54, 0.71, 39.15], [3.82, 2.57, 38.82], [2.5, 4.4, 38.44], [3.83, 6.23, 38.08], [5.12, 17.66, 37.72], [1.29, 0.32, 37.29], [5.11, 2.14, 36.96], [1.24, 3.95, 36.64], [5.12, 5.79, 36.27], [3.88, 17.26, 35.8], [2.59, 19.12, 35.48], [4.01, 1.76, 34.94], [2.55, 3.6, 34.8], [3.81, 5.49, 34.48], [0.01, 16.92, 33.93], [1.59, 18.63, 33.46], [0.1, 1.21, 33.06], [0.75, 3.32, 33.46], [4.78, 5.07, 32.52], [4.59, 8.68, 31.34]], "relaxed_positions_A": [[1.29, 7.73, 7.77], [1.28, 3.78, 8.25], [3.86, 5.86, 9.0], [1.29, 0.98, 9.47], [3.86, 9.0, 10.12], [3.86, 3.12, 11.1], [1.29, 6.47, 11.46], [1.28, 0.75, 12.63], [3.86, 8.6, 13.33], [1.29, 3.81, 13.39], [3.86, 5.54, 14.15], [3.86, 1.68, 15.23], [1.29, 7.89, 15.54], [1.29, 4.03, 16.62], [3.86, 5.76, 17.38], [1.29, 0.97, 17.44], [3.86, 8.82, 18.21], [3.86, 3.11, 19.29], [1.29, 6.46, 19.59], [1.29, 0.75, 20.67], [3.86, 8.6, 21.44], [1.29, 3.81, 21.5], [3.86, 5.54, 22.26], [3.86, 1.68, 23.34], [1.29, 7.89, 23.65], [1.29, 4.03, 24.73], [3.86, 5.76, 25.49], [1.29, 0.97, 25.55], [3.88, 8.79, 26.21], [3.73, 2.98, 27.48], [1.25, 6.26, 27.71], [0.95, 0.3, 29.97], [4.01, 8.03, 29.17], [1.11, 3.42, 29.27], [1.88, 6.65, 31.42], [3.35, 2.67, 31.54], [1.29, 17.3, 7.77], [1.28, 13.35, 8.25], [3.86, 15.43, 9.0], [1.29, 10.55, 9.47], [3.86, 18.57, 10.12], [3.86, 12.68, 11.1], [1.29, 16.04, 11.46], [1.28, 10.32, 12.63], [3.86, 18.16, 13.33], [1.29, 13.38, 13.39], [3.86, 15.11, 14.15], [3.86, 11.25, 15.23], [1.29, 17.46, 15.54], [1.29, 13.6, 16.62], [3.86, 15.33, 17.38], [1.29, 10.54, 17.44], [3.86, 18.39, 18.21], [3.86, 12.68, 19.29], [1.29, 16.03, 19.59], [1.29, 10.32, 20.67], [3.86, 18.16, 21.44], [1.29, 13.38, 21.5], [3.86, 15.11, 22.26], [3.86, 11.25, 23.34], [1.29, 17.46, 23.65], [1.29, 13.6, 24.73], [3.86, 15.33, 25.49], [1.29, 10.54, 25.55], [3.82, 18.4, 26.41], [3.85, 12.75, 27.54], [1.29, 16.01, 27.81], [1.48, 9.96, 28.95], [3.62, 17.75, 29.38], [1.24, 13.16, 29.32], [4.52, 15.47, 31.29], [0.19, 11.68, 32.01], [2.52, 11.16, 52.71], [3.39, 12.73, 51.64], [2.62, 14.84, 51.93], [0.9, 6.88, 50.71], [0.03, 8.87, 50.91], [1.56, 10.88, 50.74], [5.13, 12.61, 50.2], [1.49, 14.44, 49.97], [0.12, 16.24, 49.43], [3.86, 8.62, 49.13], [2.56, 10.41, 48.73], [3.89, 12.2, 48.37], [2.58, 14.0, 47.98], [3.83, 15.9, 47.67], [5.1, 8.16, 47.26], [1.29, 9.98, 46.89], [5.14, 11.84, 46.55], [1.28, 13.66, 46.16], [5.16, 15.5, 45.79], [3.85, 7.76, 45.42], [2.57, 9.58, 45.03], [3.85, 11.45, 44.69], [2.53, 13.28, 44.32], [3.86, 15.11, 43.95], [5.14, 7.39, 43.61], [1.28, 9.21, 43.22], [5.16, 11.05, 42.86], [1.28, 12.89, 42.48], [5.14, 14.71, 42.09], [3.85, 7.0, 41.76], [2.53, 8.83, 41.38], [3.86, 10.66, 41.01], [2.57, 12.52, 40.67], [3.85, 14.34, 40.28], [2.59, 16.18, 39.92], [1.28, 8.44, 39.55], [5.14, 10.26, 39.15], [1.28, 12.13, 38.82], [5.1, 13.96, 38.44], [1.29, 15.79, 38.07], [2.59, 8.09, 37.75], [3.87, 9.9, 37.32], [2.57, 11.73, 36.99], [3.79, 13.59, 36.66], [2.56, 15.42, 36.2], [1.23, 7.7, 35.96], [5.15, 9.56, 35.52], [1.39, 11.38, 35.06], [5.07, 13.22, 34.82], [1.24, 15.08, 34.38], [2.58, 7.31, 34.18], [4.06, 8.97, 33.57], [2.62, 10.76, 33.2], [3.1, 12.89, 33.7], [2.03, 14.36, 32.4], [3.19, 18.38, 31.61], [5.09, 1.59, 52.71], [0.82, 3.16, 51.64], [0.04, 5.27, 51.93], [3.47, 16.45, 50.71], [2.6, 18.44, 50.91], [4.13, 1.31, 50.74], [2.56, 3.04, 50.2], [4.07, 4.87, 49.97], [2.69, 6.67, 49.43], [1.29, 18.19, 49.13], [5.13, 0.84, 48.73], [1.32, 2.63, 48.37], [5.15, 4.43, 47.98], [1.26, 6.33, 47.67], [2.53, 17.73, 47.26], [3.86, 0.41, 46.89], [2.57, 2.27, 46.55], [3.85, 4.09, 46.16], [2.59, 5.93, 45.79], [1.28, 17.33, 45.42], [5.14, 0.01, 45.03], [1.28, 1.88, 44.69], [5.1, 3.71, 44.32], [1.29, 5.54, 43.95], [2.57, 16.96, 43.61], [3.85, 18.78, 43.22], [2.59, 1.48, 42.86], [3.85, 3.32, 42.48], [2.57, 5.14, 42.09], [1.28, 16.57, 41.76], [5.1, 18.4, 41.38], [1.29, 1.09, 41.01], [5.14, 2.95, 40.67], [1.28, 4.77, 40.28], [5.16, 6.61, 39.92], [3.85, 18.01, 39.55], [2.57, 0.69, 39.15], [3.85, 2.56, 38.82], [2.53, 4.39, 38.44], [3.86, 6.22, 38.07], [5.14, 17.66, 37.72], [1.32, 0.31, 37.29], [5.14, 2.13, 36.95], [1.27, 3.95, 36.63], [5.15, 5.78, 36.26], [3.9, 17.27, 35.81], [2.6, 19.12, 35.47], [4.02, 1.76, 34.93], [2.57, 3.61, 34.78], [3.84, 5.48, 34.45], [0.04, 16.92, 33.93], [1.62, 18.62, 33.43], [0.12, 1.21, 33.05], [0.76, 3.31, 33.45], [4.79, 5.03, 32.49], [4.58, 8.66, 31.28]], "largest_force_eV_per_A": 0.026}, "notes_on_the_results": {"warnings": ["The joined cell has next to no gap in r²SCAN, so the offsets depend on how the states there are filled.", "The joined cell has rearranged, moving an atom of Sr in Sr₂Ge by 2.5 Å and an atom of Cu in CuAlS₂ by 2.7 Å, and another search could end elsewhere.", "The crystals have begun to react or mix, and the values include that. These atoms have lost at least half of their shortest bonds to their own crystal, and are bonded to the other: 2 Cu of CuAlS₂ (from S to Ge)."]}, "run_times": ["structure search with the learned potential PET-MAD and D3 (184 atoms): 560 s on 16 vCPUs (AMD EPYC).", "r²SCAN+rVV10 potentials and edges of a bulk crystal in our DFT code, 2 runs (8 to 12 atoms): 6 to 7 s each on 16 vCPUs (AMD EPYC).", "HSE06 band edges of a bulk crystal in our DFT code, 2 runs (8 to 12 atoms): 15 s each on 16 vCPUs (AMD EPYC, Intel Xeon).", "r²SCAN+rVV10 relaxation of a slab in our DFT code, 5 runs (72 to 184 atoms): 122 to 3,582 s each on 16 vCPUs (AMD EPYC, Intel Xeon).", "r²SCAN+rVV10 single point of a slab in our DFT code, 5 runs (72 to 184 atoms): 86 to 629 s each on 16 vCPUs (Intel Xeon)."]}